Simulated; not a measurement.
{"title": "Ordered monolayers of R–PO(OH)₂ (R = 1H,1H,2H,2H-perfluorodecyl) on bare Cu(111)", "method": "Plane-wave PAW DFT in VASP 6.6.1, at 0 K with no vibrations. rev-vdW-DF2 relaxed the structures, and r²SCAN+rVV10, optB88-vdW and BEEF-vdW are single points on those. The three vdW-DFs use VASP's recommended PAW datasets at 500 eV, and r²SCAN+rVV10 harder ones at 600 eV. The single points have real-space projectors, a dipole correction and on a metal a finer mesh of k-points than the relaxations. Smearing is Gaussian, of 0.15 eV on a metal and otherwise 0.03, and energies are extrapolated to none. At each density, rigid molecules with extended chains were packed from random starts, the learned potential PET-MAD-S with D3 relaxed and varied the best of those, and DFT relaxed the lowest few. The free molecule is the lowest of up to four conformers, with its chain extended. A second search on the potential began from the lowest arrangements of the heads and their protons that it had found with ethyl tails.", "known_errors": "This kind of calculation missed our marks against measured monolayers, each of which was compared at its measured density, or else at the one with the lowest energy per molecule. For 33 layers the change of work function was off by 0.5 to 0.6 eV (69 to 87%, by the functional), mostly too negative, which is about as poor as guessing one value. Only 8 of those were measured from a clean face, and there rev-vdW-DF2 was off by 0.4 eV (56%). The tilts of 22 were off by 23° (109%), mostly too large. The thicknesses of 13 were off by 18%, and the densities of 18 by 19%, both mostly too small. The energies are unchecked. A second, harder search of 55 random layers found a packing over 0.1 eV lower for 3 of them, by up to 0.3 eV (16%). It moved their changes of work function, which depend strongly on the packing, by about 0.14 eV (12%) on average, and by up to 1.6 eV. Finer k-points moved 16 layers' energies by at most 0.02 eV (0.3% on average). The layer is a perfect crystal with at most three molecules in its cell, on a flat face. So small a cell can space the heads unevenly, which overstates a layer's crowding. A real layer has disordered chains, domains and pinholes, and may rebuild the face, as thiolates do on Cu, Ag and Au by binding adatoms. The search started from the stated form of the head, with acidic protons free to move, so another form may be lower. No barrier to forming the layer, or to its falling apart, was calculated. The energies leave out the entropy that a gas loses on binding, and any solvent, so they don't by themselves say which density forms. ", "face": {"name": "bare Cu(111)", "made": "The slab was cut from the bulk crystal, with 4 atomic layers. The lowest 2 are held at the bulk's places. It keeps the lattice constants of r²SCAN+rVV10, and was relaxed again in each layer's own cell."}, "molecule": {"formula": "C₁₀H₆F₁₇O₃P", "smiles": "OP(=O)(O)CCC(F)(F)C(F)(F)C(F)(F)C(F)(F)C(F)(F)C(F)(F)C(F)(F)C(F)(F)F", "R": "1H,1H,2H,2H-perfluorodecyl"}, "equation": "R–PO(OH)₂ → RPO₃H* + ½ H₂", "notation": "* marks what is on the face, and a negative energy is downhill from the clean face and the gas. A tilt is from the face's normal, and the thickness runs from the clean face's highest atom to each molecule's highest, both other than H, and is averaged over the cell's molecules. The change of work function is that of the vacuum level over the face, against that under the slab.", "layers": [{"molecules_per_nm²": 3.64, "area_per_molecule_Å²": 27.4, "molecules_in_the_cell": 2, "k_points": "4×8", "energy_of_the_equation_per_molecule_eV": {"rev-vdW-DF2": -1.96, "r²SCAN+rVV10": -2.44, "optB88-vdW": -2.59, "BEEF-vdW": -1.78}, "energy_per_area_in_rev-vdW-DF2_eV_per_nm²": -7.1, "change_of_work_function_eV": {"rev-vdW-DF2": 0.5, "r²SCAN+rVV10": 0.45, "optB88-vdW": 0.55, "BEEF-vdW": 0.67}, "work_function_of_the_clean_slab_eV": {"rev-vdW-DF2": 5.05, "r²SCAN+rVV10": 4.93, "optB88-vdW": 5.06, "BEEF-vdW": 4.97}, "tilt_of_each_tail_degrees": [27, 27], "thickness_Å": 15.6, "gauche_bonds_within_the_cell's_tails": 0, "each_molecule's_bonds_to_the_face_Å": ["O–Cu 2.08, O–Cu 2.13", "O–Cu 2.03, O–Cu 2.08, O–Cu 2.21"], "packings_relaxed_with_the_potential": 236, "DFT's_other_packings_above_it_eV_per_molecule": [0.01, 0.12, 0.18, 0.19]}, {"molecules_per_nm²": 3.04, "area_per_molecule_Å²": 32.9, "molecules_in_the_cell": 1, "k_points": "6×8", "energy_of_the_equation_per_molecule_eV": {"rev-vdW-DF2": -1.84, "r²SCAN+rVV10": -2.27, "optB88-vdW": -2.39, "BEEF-vdW": -1.65}, "energy_per_area_in_rev-vdW-DF2_eV_per_nm²": -5.6, "change_of_work_function_eV": {"rev-vdW-DF2": 0.15, "r²SCAN+rVV10": 0.11, "optB88-vdW": 0.22, "BEEF-vdW": 0.34}, "work_function_of_the_clean_slab_eV": {"rev-vdW-DF2": 5.06, "r²SCAN+rVV10": 4.94, "optB88-vdW": 5.06, "BEEF-vdW": 4.98}, "tilt_of_each_tail_degrees": [39], "thickness_Å": 14.5, "gauche_bonds_within_the_cell's_tails": 0, "each_molecule's_bonds_to_the_face_Å": ["O–Cu 2.09, O–Cu 2.14, O–Cu 2.28"], "packings_relaxed_with_the_potential": 238, "DFT's_other_packings_above_it_eV_per_molecule": [0.07, 0.14]}, {"molecules_per_nm²": 2.6, "area_per_molecule_Å²": 38.4, "molecules_in_the_cell": 1, "k_points": "7×7", "energy_of_the_equation_per_molecule_eV": {"rev-vdW-DF2": -1.52, "r²SCAN+rVV10": -1.92, "optB88-vdW": -2.0, "BEEF-vdW": -1.41}, "energy_per_area_in_rev-vdW-DF2_eV_per_nm²": -4.0, "change_of_work_function_eV": {"rev-vdW-DF2": -0.18, "r²SCAN+rVV10": -0.23, "optB88-vdW": -0.14, "BEEF-vdW": -0.02}, "work_function_of_the_clean_slab_eV": {"rev-vdW-DF2": 5.08, "r²SCAN+rVV10": 4.97, "optB88-vdW": 5.09, "BEEF-vdW": 4.99}, "tilt_of_each_tail_degrees": [40], "thickness_Å": 13.7, "gauche_bonds_within_the_cell's_tails": 0, "each_molecule's_bonds_to_the_face_Å": ["O–Cu 2.00, O–Cu 2.01"], "packings_relaxed_with_the_potential": 238, "DFT's_other_packings_above_it_eV_per_molecule": [0.0, 0.07, 0.07, 0.15]}], "between_the_densities": {"molecules_per_nm²_with_the_lowest_energy_per_molecule": {"rev-vdW-DF2": 3.64, "r²SCAN+rVV10": 3.64, "optB88-vdW": 3.64, "BEEF-vdW": 3.64}, "one_density_is_within_0.05_eV_of_the_lowest_in_every_method": true, "energy_of_each_added_molecule_eV": {"from 2.60 to 3.04 per nm²": {"rev-vdW-DF2": -3.8, "r²SCAN+rVV10": -4.4, "optB88-vdW": -4.7, "BEEF-vdW": -3.1}, "from 3.04 to 3.64 per nm²": {"rev-vdW-DF2": -2.5, "r²SCAN+rVV10": -3.3, "optB88-vdW": -3.6, "BEEF-vdW": -2.4}}, "note": "An added molecule's energy is a small difference between two layers, which magnifies their errors several times."}, "structure_of_one_layer": {"molecules_per_nm²": 3.04, "cell_Å": [[5.035, 4.36, 0.0], [-2.518, 4.36, 0.0], [0.0, 0.0, 42.0]], "atoms_Å": ["Cu 0.00 1.45 1.00 held", "Cu -1.26 5.09 3.06 held", "Cu -0.02 4.35 5.13", "Cu 1.27 3.63 7.15", "Cu 1.26 3.63 1.00 held", "Cu 2.52 2.91 3.06 held", "Cu 1.28 6.53 5.13", "Cu 2.50 5.78 7.32", "Cu 2.52 5.81 1.00 held", "Cu 3.78 5.09 3.06 held", "Cu 5.05 4.36 5.15", "Cu -1.25 3.66 7.28", "Cu -1.26 3.63 1.00 held", "Cu 0.00 2.91 3.06 held", "Cu 1.25 2.18 5.11", "Cu 0.02 5.82 7.15", "Cu 0.00 5.81 1.00 held", "Cu 1.26 5.09 3.06 held", "Cu 2.52 4.37 5.13", "Cu 3.78 3.62 7.14", "Cu 3.78 3.63 1.00 held", "Cu 2.52 7.27 3.06 held", "Cu 3.76 6.54 5.19", "Cu 0.03 1.47 7.20", "O 2.61 5.63 9.40", "P 3.72 6.53 9.93", "O 3.70 7.98 9.42", "O 5.17 5.98 9.47", "C 3.79 6.51 11.73", "C 5.00 7.32 12.25", "C 5.35 6.90 13.65", "F 5.66 5.54 13.67", "F 4.28 7.08 14.50", "C 6.58 7.66 14.25", "F 7.69 7.29 13.54", "F 6.38 9.00 14.05", "C 6.82 7.43 15.78", "F 6.69 6.09 16.05", "F 5.85 8.10 16.46", "C 8.24 7.87 16.29", "F 9.14 6.96 15.83", "F 8.54 9.10 15.76", "C 8.37 7.97 17.85", "F 7.46 8.87 18.31", "F 8.10 6.74 18.37", "C 9.79 8.45 18.35", "F 9.87 9.80 18.15", "F 10.77 7.84 17.64", "C 10.03 8.16 19.87", "F 8.92 8.49 20.59", "F 10.28 6.83 20.03", "C 11.25 8.93 20.49", "F 12.36 8.73 19.75", "F 10.99 10.25 20.57", "F 11.47 8.46 21.74", "H 5.44 5.01 9.63", "H 3.86 5.45 12.03", "H 2.84 6.90 12.13", "H 4.78 8.40 12.24", "H 5.88 7.16 11.61"]}, "run_times": ["rev-vdW-DF2 relaxation of a molecule in VASP, with the learned potential PET-MAD-S choosing the steps, 3 runs (37 atoms): 749 to 2,086 s each on 32 vCPUs (AMD EPYC).", "single points of a molecule in VASP, in rev-vdW-DF2, optB88-vdW, BEEF-vdW (37 atoms): 1,159 s on 32 vCPUs (AMD EPYC).", "single points of a molecule in VASP, in r²SCAN+rVV10 (37 atoms): 684 s on 32 vCPUs (AMD EPYC).", "rev-vdW-DF2 relaxation of a molecule in VASP, with the learned potential PET-MAD-S choosing the steps (2 atoms): 160 s on 8 vCPUs (AMD EPYC).", "single points of a molecule in VASP, in rev-vdW-DF2, optB88-vdW, BEEF-vdW (2 atoms): 206 s on 8 vCPUs (AMD EPYC).", "single points of a molecule in VASP, in r²SCAN+rVV10 (2 atoms): 183 s on 8 vCPUs (AMD EPYC).", "search over packings with the learned potential PET-MAD-S and D3, 6 runs (64 to 112 atoms): 371 to 792 s each on 32 vCPUs (AMD EPYC, Intel Xeon).", "rev-vdW-DF2 relaxation in VASP, with the learned potential PET-MAD-S choosing the steps, 15 runs (60 to 112 atoms): 2,887 to 39,112 s each on 32 vCPUs (AMD EPYC, Intel Xeon).", "rev-vdW-DF2 relaxation in VASP, with the learned potential PET-MAD-S choosing the steps, 6 runs (24 to 40 atoms): 552 to 2,862 s each on 16 vCPUs (AMD EPYC).", "single points in VASP, in rev-vdW-DF2, optB88-vdW, BEEF-vdW, 3 runs (60 to 112 atoms): 1,897 to 4,122 s each on 32 vCPUs (AMD EPYC).", "single points in VASP, in r²SCAN+rVV10, 6 runs (24 to 112 atoms): 1,350 to 7,207 s each on 32 vCPUs (AMD EPYC, Intel Xeon).", "single points in VASP, in rev-vdW-DF2, with spin, 3 runs (60 to 112 atoms): 1,170 to 1,621 s each on 32 vCPUs (AMD EPYC).", "single points in VASP, in rev-vdW-DF2, optB88-vdW, BEEF-vdW, 3 runs (24 to 40 atoms): 1,524 to 4,590 s each on 16 vCPUs (AMD EPYC).", "search over packings with the learned potential PET-MAD-S and D3, 12 runs (36 to 64 atoms): 176 to 778 s each on 16 vCPUs (AMD EPYC, Intel Xeon)."]}